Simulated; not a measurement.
{"formula": "FrPdF5", "space_group": "Imma", "property": "electric field gradients and quadrupole couplings", "method": {"name": "r²SCAN", "program": "dft", "known_error": "In our tests on 74 crystals, 83 quadrupole couplings of various elements lay typically 10% from the measured ones, and within 25% four times in five, though small ones can be far off."}, "notes": ["The gradients are for atoms at rest. Vzz is the tensor's principal value of largest size. A site's number counts its element's sites in the structure's order.", "We haven't compared a gradient at Fr with measurement, so the known error doesn't cover it.", "The values leave out spin–orbit coupling.", "The remaining notes are on the crystal's structure and ground state.", "Nearly all the compounds of Fr from which the hull is built are copies of like elements' compounds, so a missing competing phase is likelier than usual."], "caution": "The crystal's structure or ground state is in some doubt; see the notes after the results.", "structure": {"cell": {"a": 7.56, "b": 8.652, "c": 8.501}, "sites": [["Fr", "4e", 0, 0.25, 0.7206], ["Pd", "4c", 0.25, 0.25, 0.25], ["F", "4e", 0, 0.25, 0.3191], ["F", "8g", 0.25, 0.0298, 0.25], ["F", "8i", 0.1982, 0.25, 0.0308]], "relaxed_in": "r²SCAN", "starting_structure": "a guess, made by putting other elements into another crystal's structure, with its cell estimated from like compounds, by learned potentials and a fit to DFT's volumes"}, "values": {"sites": {"Fr": {"Vzz_1e21_V_per_m2": 9.48, "asymmetry": 0.06}, "Pd": {"Vzz_1e21_V_per_m2": null}, "F1": {"Vzz_1e21_V_per_m2": 23.8, "asymmetry": 0.47, "Vzz_axis": "along a"}, "F2": {"Vzz_1e21_V_per_m2": 24.2, "asymmetry": 0.06, "Vzz_axis": "along b (towards a neighbouring Pd)"}, "F3": {"Vzz_1e21_V_per_m2": 24.5, "asymmetry": 0.05, "Vzz_axis": "towards a neighbouring Pd"}}}, "ground_state": {"method": "r²SCAN", "program": "dft", "energy_above_hull_meV_per_atom": 48, "magnetic_order": "none"}, "notes_on_the_results": {"notes": ["In 10²¹ V/m², Vzz comes out as +19.7 (asymmetry 0.09) at Pd. That isn't given as a value, since it's what is left of large parts that cancel, on which our codes have disagreed.", "By Löwdin's projections, F1's p orbital along the axis of Vzz holds 1.62 electrons, and the two across it 1.94 each on average; F2's p orbital along the axis of Vzz holds 1.62 electrons, and the two across it 1.98 each on average; F3's p orbital along the axis of Vzz holds 1.62 electrons, and the two across it 1.98 each on average. These counts move charge from anions to cations, so they compare only between sites with like neighbours, and to about 0.03 electron. In our tests such counts followed large changes of a gradient, but not always those of about 10%.", "The remaining notes are on the crystal's structure and ground state.", "In r²SCAN, a gap as narrow as this crystal's is often half the real one, or less."]}, "run_times": {"this_property": ["r²SCAN single point with electric field gradients (14 atoms, 144 k-points): 43 s on 4 vCPUs (Intel Xeon).", "r²SCAN single point (14 atoms, 144 k-points): 50 s on 4 vCPUs (Intel Xeon).", "Together these used 6.2 vCPU-minutes."]}}